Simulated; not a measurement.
{"formula": "LuY15O24", "space_group": "C2", "property": "band gap", "method": {"name": "HSE06, without phonons or spin–orbit coupling, but for the values that name the coupling", "program": "dft"}, "notes": ["HSE06's band edges were sought on its k-mesh, at points where the ground state's bands lie at or near their edges, and where its own levels pointed to a narrower gap. So a place that symmetry doesn't fix is usually taken from those bands, and is only rough.", "The change that spin–orbit coupling makes to the gap is from HSE06 made self-consistent with it.", "Coordinates of k are in the reciprocal axes of the conventional cell."], "values": {"band_gap_eV": 5.63, "gap_type": "indirect", "valence_top_at": "near k = (0.5, 0, 0)", "conduction_bottom_at": "Γ", "least_direct_gap_eV": 5.66, "least_direct_gap_at": "Γ", "band_gap_with_spin_orbit_eV": 5.61, "gap_type_with_spin_orbit": "indirect, but nearly direct", "least_direct_gap_with_spin_orbit_eV": 5.64}, "structure": {"cell": {"a": 14.973, "b": 10.594, "c": 10.593, "beta": 134.95}, "sites": [["Lu", "2a", 0, 0.0005, 0], ["Y", "2a", 0, 0.4996, 0], ["Y", "2b", 0, 0.4345, 0.5], ["Y", "2b", 0, 0.9348, 0.5], ["Y", "4c", 0.0001, 0.2166, 0.2495], ["Y", "4c", 0.0008, 0.7181, 0.25], ["Y", "4c", 0.2169, 0.9677, 0.9676], ["Y", "4c", 0.218, 0.467, 0.4684], ["Y", "4c", 0.2496, 0.2166, 0.2816], ["Y", "4c", 0.2494, 0.7179, 0.2168], ["O", "4c", 0.0964, 0.8492, 0.9893], ["O", "4c", 0.0985, 0.0874, 0.7078], ["O", "4c", 0.0985, 0.3469, 0.2077], ["O", "4c", 0.0985, 0.5874, 0.4892], ["O", "4c", 0.1284, 0.0741, 0.2777], ["O", "4c", 0.1302, 0.358, 0.7821], ["O", "4c", 0.1298, 0.5773, 0.9779], ["O", "4c", 0.1301, 0.858, 0.479], ["O", "4c", 0.139, 0.1182, 0.0201], ["O", "4c", 0.1407, 0.315, 0.5203], ["O", "4c", 0.1413, 0.6185, 0.2615], ["O", "4c", 0.1411, 0.8153, 0.7622]], "relaxed_in": "r²SCAN", "starting_structure": "a guess, made by putting other elements into another crystal's structure, and relaxing or resizing it with learned potentials"}, "ground_state": {"method": "r²SCAN", "program": "dft", "energy_above_hull_meV_per_atom": 1, "band_gap_eV": 4.58, "magnetic_order": "none"}, "notes_on_the_results": {"notes": ["At their nearest, the two edges' k-points lie 0.30 Å⁻¹ apart."], "on_the_method": {"known_error": "In our tests on crystals other than halides to which it gave 4 to 6 eV, HSE06 missed 14 measured band gaps by 0.4 eV on average, nearly always too narrow, and 28 edges of absorption by as much, either way."}}, "run_times": {"this_property": ["HSE06 single point with band energies (40 atoms, 2×2×2 k-mesh, bands at 3 k-points): 67 s on 16 vCPUs (AMD EPYC).", "r²SCAN+SOC single point with band energies (40 atoms, 16 k-points, with a search for the band edges over many further k-points): 82 s on 16 vCPUs (AMD EPYC).", "HSE06+SOC single point with band energies (40 atoms, 2×2×2 k-mesh, bands at 2 k-points): 15 min on 8 vCPUs (AMD EPYC).", "Together these used 2.6 vCPU-hours."]}}